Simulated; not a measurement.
{"formula": "Mg4B6O12Se", "space_group": "I-43m", "property": "orbital make-up of the electronic states", "method": {"name": "r²SCAN, with Löwdin's projections of the states", "program": "our DFT code", "known_error": "In our tests on 61 crystals, our DFT code and VASP agreed within 0.05 eV on a centre and 1 point on a share nine times in ten, but another choice of orbitals often changes a share by 10 to 60% of itself, and typically moves a centre by 0.1 eV, or by 0.3 for an early metal's d and 0.7 for a metal's p."}, "notes": ["Our DFT code projects the states on free atoms' orbitals, made orthogonal by Löwdin's method, and our own script averages over energy, so counts and shares are approximate.", "A shell's centre is the mean energy of the middle 80% of its filled states, over all its element's atoms, and its marks are the means around their 10% and 90% points. Its count includes its share of the bonds, so a formally empty shell has one too.", "What a shell has below the lowest energy that is counted, as in the 2s bands of N, O and F, is left out, so its count can be short.", "Energies are from the valence-band top, and states are counted down to −12 eV. A shell may have gaps between its marks, so its centre is a mean and needn't be a level. Weight in a distant band can pull a mark far out, and the centre too.", "The shares of the highest filled and the lowest empty state are means over any states that are degenerate with them. Those within 0.3 eV can differ, since a flatter band nearby can outweigh that state.", "These states are calculated without spin–orbit coupling, which would split Se 4p.", "The remaining notes are on the crystal's structure and ground state.", "The gap in r²SCAN is typically 20 to 30% too narrow, by our tests."], "caution": "Some of these results are doubtful; see the notes after them.", "structure": {"cell": {"a": 7.729}, "sites": [["Mg", "8c", 0.1868, 0.1868, 0.1868], ["B", "12d", 0.25, 0.5, 0], ["O", "24g", 0.1461, 0.1461, 0.4339], ["Se", "2a", 0, 0, 0]], "relaxed_in": "r²SCAN", "starting_structure": "a guess, made by putting other elements into another crystal's structure, and relaxing or resizing it with learned potentials"}, "values": {"filled_shells": {"B 2p": {"electrons_per_atom": 1.1, "centre_eV": -5.97, "lower_mark_eV": -8.1, "upper_mark_eV": -2.9}, "O 2p": {"electrons_per_atom": 5.1, "centre_eV": -3.33, "lower_mark_eV": -7.7, "upper_mark_eV": -0.9}, "Se 4p": {"electrons_per_atom": 5.4, "centre_eV": -0.31, "lower_mark_eV": -1.7, "upper_mark_eV": -0.1}}, "shares_within_0.3_eV_of_the_valence_band_top_percent": {"Se 4p": 72, "O 2p": 23, "the rest": 5}, "shares_within_0.3_eV_of_the_conduction_band_bottom_percent": {"O 2p": 4, "B 2p": 1, "the rest": 95}, "shares_of_the_highest_filled_state_percent": {"Se 4p": 63, "O 2p": 33, "the rest": 4}, "shares_of_the_lowest_empty_state_percent": {"O 2p": 3, "the rest": 97}}, "ground_state": {"method": "r²SCAN", "program": "our DFT code", "energy_above_hull_meV_per_atom": 0, "magnetic_order": "none"}, "notes_on_the_results": {"notes": ["The rest of the states lies in shells that aren't named, such as most elements' outer s, or in no orbital, as between the atoms. At the conduction-band bottom it is so large that the named shells are a poor description. Most metals' empty p shells aren't projected on, so their neighbours' counts and shares take in part of that weight."]}, "run_times": {"this_property": ["Our DFT code, r²SCAN single point with density of states (23 atoms, 5×5×5 k-mesh, 10×10×10 k-mesh for the density of states): 16 s on 16 vCPUs (AMD EPYC)."]}}